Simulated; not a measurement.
{"property": "how strain changes a point defect's energies", "host": "rock-salt MgO", "formula": "MgO", "defect": "Ni on a site of Mg", "symbol": "Ni_Mg", "method": "Plane-wave PAW DFT, in a supercell of 160 sites with one k-point away from Γ, Gaussian smearing of 0.01 eV and no symmetry, at 0 K and without vibrations, dispersion or spin–orbit coupling. Each charge starts from its own lowest site, structure and spin, which a search of many sites, rebonded shapes and random moves had found in r²SCAN and HSE06, without strain. HSE06 relaxed the atoms to 0.005 eV/Å without strain, and to 0.01 at each strain of the series. DD-r²SCAN and r²SCAN each moved the atoms again, without strain. Each method has its own lattice and elastic constants, and its cutoff's middle is 510 eV in HSE06, 570 eV in DD-r²SCAN and 570 eV in r²SCAN. DD-r²SCAN is a dielectric-dependent global hybrid on r²SCAN, whose 33.3% of exact exchange is the inverse of r²SCAN's optical permittivity. G₀W₀ gives only the slope of the host's gap, on r²SCAN's orbitals and lattice and among 6×6×6 k-points. Each relaxed cell was searched for lower electronic states, with an open shell's net spin held. A strained one starts from the unstrained structure and magnetic order, so another form may come lower under strain. Dipoles come from the stress less the perfect supercell's, averaged over the defect's own symmetry. Charged formation energies have Kumagai and Oba's correction, with r²SCAN's static permittivity and its slope in the strain. Their dipoles take the band edge's own slope, in place of the program's estimated offset.", "known_error": "Against measurements, and as a share of their mean size, HSE06 missed the volumes of 12 dopants in Si, Ge, GaAs and diamond by 20% on average, the pressure shifts of 16 levels in Si, Ge, GaAs and InP by 19%, and the traceless dipoles of 6 defects in Si and diamond by 26%, with every clear sign right. Most of those levels' shifts are largely the band's own. No other host was checked, and so no oxide or nitride.", "definitions": "Strain and stress are positive in tension. The conventional cell's a lies along x and its b in the plane of x and y, and tensors are listed as xx, yy, zz, yz, xz and xy. The elastic dipole is minus the formation energy's slope in the strain, with the atoms' chemical potentials fixed. The relaxation volume is that energy's slope in the pressure, where 1 Å³ is 6.24 meV/GPa. It's the crystal's change of volume at a fixed number of sites. An atom's listed neighbours are only its nearest, and may leave out bonds that are over about a tenth longer. A charged defect's values depend on where its electrons go, and have the Fermi level tied to the valence band's top unless they name the conduction band. Where a strain splits either edge, dipoles and slopes take its mean, while the series takes the highest valence state and the lowest conduction one. Under biaxial strain the crystal is a film on the named plane with a free face, and under uniaxial stress a bar along the named direction with free sides, both by linear elasticity. Slopes are for the printed orientation under each equivalent plane or direction. The series takes at each sign the one that lowers the energy most, as if the defect could turn. Each charge is oriented and turned by itself, so the difference of two charges' printed slopes needn't be a level's.", "notes": ["By the search it can also take the charge +2, at which it wasn't strained.", "All the methods share a supercell and k-point that needn't have the host's symmetry. Where an unpaired electron has nearly equal orbitals to choose from, that can pick one or turn the dipole."], "host_crystal": {"space_group": "Fm-3m", "a_b_c_Å": {"HSE06": [4.202, 4.202, 4.202], "DD-r²SCAN": [4.166, 4.166, 4.166], "r²SCAN": [4.204, 4.204, 4.204]}, "volume_per_atom_Å3": {"HSE06": 9.27, "DD-r²SCAN": 9.04, "r²SCAN": 9.29}, "bulk_modulus_GPa": {"HSE06": 167, "DD-r²SCAN": 181, "r²SCAN": 167}, "elastic_constants_in_HSE06_GPa": {"C11": 306, "C12": 97, "C44": 155}, "band_gap_eV": {"HSE06": 6.55, "DD-r²SCAN": 8.94, "r²SCAN": 5.69}, "gap_under_pressure_meV_per_GPa": {"HSE06": 64.5, "DD-r²SCAN": 64.7, "r²SCAN": 61.2, "G₀W₀": 73.0}, "dipole_to_add_per_unit_charge_for_the_conduction_band_in_HSE06_eV": [10.8, 10.8, 10.8, 0.0, 0.0, 0.0]}, "states": [{"charge": 1, "net_spin_μB": 1, "structure_in_HSE06": {"point_group_within_0.04_Å": "4/mmm", "in_words": "One Ni has 4 O at 1.94 to 1.95 Å and 2 O at 2.12 Å, and lies on a site of Mg, which in the perfect crystal has 6 neighbours at a mean 2.10 Å. The largest moments, in μB, are 0.92 on Ni.", "nearest_atoms_Å": ["Ni 0.00 0.00 0.00", "O 0.00 1.94 0.00", "O 0.00 -1.94 0.00", "O -1.95 0.00 0.00", "O 1.95 0.00 0.00", "O 0.00 0.00 -2.12", "O 0.00 0.00 2.12"]}, "Bader_charges_and_volumes_in_HSE06": "Ni +1.45 e and 7.6 Å³; the perfect host's Mg +1.74 e and 4.5 Å³; the perfect host's O -1.74 e and 14.1 Å³", "elastic_dipole_eV": {"HSE06": [-3.4, -3.4, 0.6, 0.0, 0.0, 0.0], "DD-r²SCAN": [-3.6, -3.6, 0.7, 0.0, 0.0, 0.0], "r²SCAN": [-3.1, -3.1, 0.9, 0.0, 0.0, 0.0]}, "relaxation_volume_Å3": {"HSE06": -2.0, "DD-r²SCAN": -1.9, "r²SCAN": -1.7}, "relaxation_volume_with_the_Fermi_level_at_the_conduction_band_Å3": {"HSE06": 8.4, "DD-r²SCAN": 8.5, "r²SCAN": 8.1}, "slopes_of_the_formation_energy": {"meV_per_%_of_biaxial_strain": {"(0 0 1)": {"HSE06": 71, "DD-r²SCAN": 76, "r²SCAN": 67}, "(0 1 0), (1 0 0)": {"HSE06": 6, "DD-r²SCAN": 7, "r²SCAN": 3}}, "meV_per_%_of_strain_under_uniaxial_stress": {"[1 1 0], [1 -1 0]": {"HSE06": 34, "DD-r²SCAN": 36, "r²SCAN": 32}, "[1 0 -1], [0 1 1], [1 0 1], [0 1 -1]": {"HSE06": 3, "DD-r²SCAN": 3, "r²SCAN": 2}}}}, {"charge": 0, "net_spin_μB": 2, "structure_in_HSE06": {"point_group_within_0.04_Å": "m-3m", "in_words": "One Ni has 6 O at 2.11 Å, and lies on a site of Mg, which in the perfect crystal has 6 neighbours at a mean 2.10 Å. The largest moments, in μB, are 1.70 on Ni.", "nearest_atoms_Å": ["Ni 0.00 0.00 0.00", "O -2.11 0.00 0.00", "O 0.00 2.11 0.00", "O 0.00 0.00 -2.11", "O 0.00 0.00 2.11", "O 0.00 -2.11 0.00", "O 2.11 0.00 0.00"]}, "Bader_charges_and_volumes_in_HSE06": "Ni +1.25 e and 8.7 Å³", "elastic_dipole_eV": {"HSE06": [-0.6, -0.6, -0.6, 0.0, 0.0, 0.0], "DD-r²SCAN": [-0.4, -0.4, -0.4, 0.0, 0.0, 0.0], "r²SCAN": [-0.7, -0.7, -0.7, 0.0, 0.0, 0.0]}, "relaxation_volume_Å3": {"HSE06": -0.6, "DD-r²SCAN": -0.3, "r²SCAN": -0.7}, "slopes_of_the_formation_energy": {"meV_per_%_of_biaxial_strain": {"(0 0 1), (0 1 0), (1 0 0)": {"HSE06": 8, "DD-r²SCAN": 5, "r²SCAN": 10}}, "meV_per_%_of_strain_under_uniaxial_stress": {"[1 1 0], [1 -1 0], [1 0 -1], [0 1 1], [1 0 1], [0 1 -1]": {"HSE06": 4, "DD-r²SCAN": 2, "r²SCAN": 5}}}}, {"charge": -1, "net_spin_μB": 1, "structure_in_HSE06": {"point_group_within_0.04_Å": "mmm", "in_words": "One Ni has 6 O at 2.16 to 2.27 Å, and lies on a site of Mg, which in the perfect crystal has 6 neighbours at a mean 2.10 Å. The largest moments, in μB, are 0.93 on Ni.", "nearest_atoms_Å": ["Ni 0.00 0.00 0.00", "O -2.16 0.00 0.00", "O 2.16 0.00 0.00", "O 0.00 0.00 -2.22", "O 0.00 0.00 2.22", "O 0.00 2.27 0.00", "O 0.00 -2.27 0.00"]}, "Bader_charges_and_volumes_in_HSE06": "Ni +0.64 e and 10.6 Å³", "elastic_dipole_eV": {"HSE06": [1.6, 7.1, 4.3, 0.0, 0.0, 0.0], "DD-r²SCAN": [1.7, 6.1, 6.1, 0.0, 0.0, 0.0], "r²SCAN": [0.8, 6.0, 5.1, 0.0, 0.0, 0.0]}, "relaxation_volume_Å3": {"HSE06": 4.2, "DD-r²SCAN": 4.2, "r²SCAN": 3.8}, "relaxation_volume_with_the_Fermi_level_at_the_conduction_band_Å3": {"HSE06": -6.2, "DD-r²SCAN": -6.2, "r²SCAN": -6.0}, "slopes_of_the_formation_energy": {"meV_per_%_of_biaxial_strain": {"(0 0 1)": {"HSE06": -60, "DD-r²SCAN": -42, "r²SCAN": -37}, "(0 1 0)": {"HSE06": -13, "DD-r²SCAN": -42, "r²SCAN": -22}, "(1 0 0)": {"HSE06": -104, "DD-r²SCAN": -112, "r²SCAN": -105}}, "meV_per_%_of_strain_under_uniaxial_stress": {"[1 1 0], [1 -1 0]": {"HSE06": -28, "DD-r²SCAN": -20, "r²SCAN": -18}, "[1 0 -1], [1 0 1]": {"HSE06": -6, "DD-r²SCAN": -20, "r²SCAN": -11}, "[0 1 1], [0 1 -1]": {"HSE06": -50, "DD-r²SCAN": -53, "r²SCAN": -50}}}}], "levels": [{"transition": "(+1/0)", "above_the_valence_band_eV": {"HSE06": 1.01, "DD-r²SCAN": 1.51, "r²SCAN": 0.72}, "growth_of_its_distance_from_the_valence_band_meV_per_GPa": {"HSE06": 9, "DD-r²SCAN": 10, "r²SCAN": 6}, "growth_of_its_distance_from_the_conduction_band_meV_per_GPa": {"HSE06": 56, "DD-r²SCAN": 55, "r²SCAN": 55}}, {"transition": "(0/-1)", "above_the_valence_band_eV": {"HSE06": 5.49, "DD-r²SCAN": 7.25, "r²SCAN": 4.87}, "growth_of_its_distance_from_the_valence_band_meV_per_GPa": {"HSE06": 29, "DD-r²SCAN": 28, "r²SCAN": 28}, "growth_of_its_distance_from_the_conduction_band_meV_per_GPa": {"HSE06": 35, "DD-r²SCAN": 37, "r²SCAN": 33}}], "agreement_of_the_methods": "Each of the defect's volumes and slopes has 3 methods. Of the 17 that aren't close to zero, they agree on every sign, and their range is a median 11% of the largest size. They agree on the order of the charges' volumes. With r²SCAN in a supercell of 350 sites with its own shape and k-point, the relaxation volume of the charge +1 is -1.7 Å³ against -1.7, which differs by 0% of the host's volume per atom. Its dipole's components change by up to 0.0 eV and its principal values by 0.0, of at most 3.1. With r²SCAN in a supercell of 350 sites with its own shape and k-point, the relaxation volume of the charge 0 is -0.7 Å³ against -0.7, which differs by 0% of the host's volume per atom. Its dipole's components change by up to 0.0 eV and its principal values by 0.0, of at most 0.7. With r²SCAN in a supercell of 350 sites with its own shape and k-point, the relaxation volume of the charge -1 is 3.8 Å³ against 3.8, which differs by 0% of the host's volume per atom. Its dipole's components change by up to 0.5 eV and its principal values by 0.5, of at most 6.0.", "series_in_HSE06": {"hydrostatic_pressure": {"volume_change_%": [-1.5, 0.0, 1.5], "pressure_GPa": [2.59, 0.0, -2.42], "band_gap_eV": [6.718, 6.554, 6.395], "charge_+1": {"change_in_formation_energy_meV": [-31, 0, 29], "the_same_at_the_conduction_band_meV": [133, 0, -130], "mean_distance_from_Ni_to_its_6_nearest_O_Å": [1.996, 2.004, 2.011]}, "charge_0": {"change_in_formation_energy_meV": [-8, 0, 9], "mean_distance_from_Ni_to_its_6_nearest_O_Å": [2.099, 2.109, 2.119]}, "charge_-1": {"change_in_formation_energy_meV": [65, 0, -64], "mean_distance_from_Ni_to_its_6_nearest_O_Å": [2.204, 2.216, 2.228]}, "(+1/0)_above_the_valence_band_eV": [1.036, 1.014, 0.993], "(0/-1)_above_the_valence_band_eV": [5.563, 5.49, 5.417]}, "biaxial_strain_on_(0 0 1)_unless_another_is_named": {"strain_%": [-2.0, -1.0, 0.0, 1.0, 2.0], "stress_GPa": [-7.76, -3.63, 0.0, 3.2, 6.02], "volume_change_per_unit_strain": 1.36, "band_gap_eV": [6.792, 6.671, 6.554, 6.392, 6.232], "rise_of_the_valence_top_beyond_its_mean_slope_meV": [51, 29, 0, 15, 28], "charge_+1": {"plane": ["(0 0 1)", "(0 0 1)", null, "(0 1 0)", "(0 1 0)"], "change_in_formation_energy_meV": [-98, -44, 0, 19, 32], "the_same_at_the_conduction_band_meV": [139, 73, 0, -143, -290], "mean_distance_from_Ni_to_its_6_nearest_O_Å": [1.996, 2.0, 2.004, 2.012, 2.019]}, "charge_0": {"change_in_formation_energy_meV": [-14, -8, 0, 8, 17], "mean_distance_from_Ni_to_its_6_nearest_O_Å": [2.092, 2.1, 2.109, 2.118, 2.127]}, "charge_-1": {"plane": ["(0 1 0)", "(0 1 0)", null, "(1 0 0)", "(1 0 0)"], "change_in_formation_energy_meV": [-84, -39, 0, -120, -239], "mean_distance_from_Ni_to_its_6_nearest_O_Å": [2.196, 2.205, 2.216, 2.228, 2.24]}, "(+1/0)_above_the_valence_band_eV": [1.098, 1.05, 1.014, 1.003, 0.999], "(0/-1)_above_the_valence_band_eV": [5.42, 5.458, 5.49, 5.362, 5.234]}, "uniaxial_stress_along_[1 1 0]_unless_another_is_named": {"strain_%": [-1.0, 0.0, 1.0], "stress_GPa": [-3.36, 0.0, 3.15], "volume_change_per_unit_strain": 0.65, "band_gap_eV": [6.59, 6.554, 6.438], "rise_of_the_valence_top_beyond_its_mean_slope_meV": [33, 0, 45], "charge_+1": {"direction": ["[1 1 0]", null, "[1 0 -1]"], "change_in_formation_energy_meV": [-2, 0, 47], "the_same_at_the_conduction_band_meV": [34, 0, -69], "mean_distance_from_Ni_to_its_6_nearest_O_Å": [2.002, 2.004, 2.008]}, "charge_0": {"change_in_formation_energy_meV": [-4, 0, 4], "mean_distance_from_Ni_to_its_6_nearest_O_Å": [2.104, 2.109, 2.113]}, "charge_-1": {"direction": ["[1 0 -1]", null, "[0 1 1]"], "change_in_formation_energy_meV": [-38, 0, -97], "mean_distance_from_Ni_to_its_6_nearest_O_Å": [2.21, 2.216, 2.222]}, "(+1/0)_above_the_valence_band_eV": [1.011, 1.014, 0.97], "(0/-1)_above_the_valence_band_eV": [5.457, 5.49, 5.389]}}, "run_times": ["HSE06 relaxation and search for lower states of the perfect supercell, in the DFT code (160 atoms): 27 s on one H100.", "HSE06 relaxation and search for lower states, in the DFT code, 3 runs (160 atoms): 678 to 2,110 s each on 16 vCPUs (AMD EPYC, Intel Xeon).", "HSE06 relaxations and searches for lower states under strain of the perfect supercell, in the DFT code, 2 runs (160 atoms): 40 to 42 s each on one H100.", "HSE06 relaxations and searches for lower states under strain of the perfect supercell, in the DFT code, 5 runs (160 atoms): 38 to 85 s each on one H200.", "HSE06 relaxations and searches for lower states under strain, in the DFT code, 3 runs (160 atoms): 6,248 to 32,839 s each on 16 vCPUs (Intel Xeon, Intel Xeon 6975P-C).", "DD-r²SCAN relaxation and search for lower states of the perfect supercell, in the DFT code (160 atoms): 33 s on one H200.", "DD-r²SCAN relaxation and search for lower states, in the DFT code, 3 runs (160 atoms): 43 to 67 s each on one H100.", "r²SCAN relaxation and search for lower states of the perfect supercell, in the DFT code (160 atoms): 104 s on 8 vCPUs (AMD EPYC).", "r²SCAN relaxation and search for lower states, in the DFT code, 3 runs (160 atoms): 264 to 657 s each on 8 vCPUs (AMD EPYC 9755).", "r²SCAN relaxation and search for lower states of the perfect supercell, in the DFT code (350 atoms): 237 s on 32 vCPUs (Intel Xeon).", "r²SCAN relaxation and search for lower states, in the DFT code, 3 runs (350 atoms): 496 to 1,017 s each on 32 vCPUs (AMD EPYC 9755)."]}